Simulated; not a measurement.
{"formula": "Fr2HCl", "space_group": "R-3m", "property": "Bader charges", "method": {"name": "r²SCAN+rVV10, with Bader's analysis of the density", "program": "our DFT code", "known_error": "In our tests on over 100 crystals, our DFT code's and VASP's mean charges of an element differed by 0.01 e in the median, and by about 0.3 e at most, in perchlorates, where our DFT code's match a calculation with all the electrons."}, "notes": ["A Bader charge is not an oxidation state: in a salt it's usually smaller, and in an alloy it also counts how the atoms share the space.", "Our own script averages the atoms' charges, and gives any maximum of the density on a bond between two like atoms of a non-metal or metalloid to those atoms.", "The values leave out spin–orbit coupling.", "The remaining notes are on the crystal's structure and ground state.", "Nearly all the compounds of Fr from which the hull is built are copies of like elements' compounds, so a missing competing phase is likelier than usual.", "The gap in r²SCAN+rVV10 is typically 20 to 30% too narrow, by our tests."], "structure": {"cell": {"a": 4.742, "c": 23.7}, "sites": [["Fr", "6c", 0, 0, 0.2589], ["H", "3a", 0, 0, 0], ["Cl", "3b", 0, 0, 0.5]], "relaxed_in": "r²SCAN+rVV10", "starting_structure": "a guess, made by putting other elements into another crystal's structure, with its cell estimated from like compounds, by learned potentials and a fit to DFT's volumes"}, "values": {"mean_charges_e": {"Fr": 0.81, "H": -0.76, "Cl": -0.86}, "mean_basin_volumes_Å3": {"Fr": 46.1, "H": 20.6, "Cl": 38.7}}, "ground_state": {"method": "r²SCAN+rVV10", "program": "our DFT code", "energy_above_hull_meV_per_atom": 30, "magnetic_order": "none"}, "run_times": {"this_property": ["Our DFT code, r²SCAN+rVV10 single point with Bader charges (4 atoms, 256 k-points): 16 s on 4 vCPUs (Intel Xeon)."]}}